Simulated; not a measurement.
{"formula": "AgIrF5", "space_group": "C2/c", "property": "orbital make-up of the electronic states", "method": {"name": "r²SCAN, with Löwdin's projections of the states", "program": "our DFT code", "known_error": "In our tests on 61 crystals, our DFT code and VASP agreed within 0.05 eV on a centre and 1 point on a share nine times in ten, but another choice of orbitals often changes a share by 10 to 60% of itself, and typically moves a centre by 0.1 eV, or by 0.3 for an early metal's d and 0.7 for a metal's p."}, "notes": ["Our DFT code projects the states on free atoms' orbitals, made orthogonal by Löwdin's method, and our own script averages over energy, so counts and shares are approximate.", "A shell's centre is the mean energy of the middle 80% of its filled states, over all its element's atoms, and its marks are the means around their 10% and 90% points. Its count includes its share of the bonds, so a formally empty shell has one too.", "What a shell has below the lowest energy that is counted, as in the 2s bands of N, O and F, is left out, so its count can be short.", "Energies are from the valence-band top, and states are counted down to −12 eV. A shell may have gaps between its marks, so its centre is a mean and needn't be a level. Weight in a distant band can pull a mark far out, and the centre too.", "The shares of the highest filled and the lowest empty state are means over any states that are degenerate with them. Those within 0.3 eV can differ, since a flatter band nearby can outweigh that state.", "The rest of the states lies in shells that aren't named, such as most elements' outer s, or in no orbital, as between the atoms. Most metals' empty p shells aren't projected on, so their neighbours' counts and shares take in part of that weight.", "These states are calculated without spin–orbit coupling, which would split Ir 5d.", "The remaining notes are on the crystal's structure and ground state.", "The magnetic orders were compared without spin–orbit coupling, which is strong on Ir, and can change which is lowest.", "r²SCAN can choose the wrong magnetic order, or give one to a crystal that really has none."], "caution": "The crystal's structure or ground state is in some doubt; see the notes after the results.", "values": {"filled_shells": {"Ag 4d": {"electrons_per_atom": 9.9, "centre_eV": -1.14, "lower_mark_eV": -2.3, "upper_mark_eV": -0.6}, "Ir 5d": {"electrons_per_atom": 6.5, "centre_eV": -3.32, "lower_mark_eV": -7.4, "upper_mark_eV": -0.3}, "F 2p": {"electrons_per_atom": 5.5, "centre_eV": -4.96, "lower_mark_eV": -7.1, "upper_mark_eV": -2.6}}, "shares_within_0.3_eV_of_the_valence_band_top_percent": {"Ir 5d": 54, "F 2p": 30, "Ag 4d": 13, "the rest": 2}, "shares_within_0.3_eV_of_the_conduction_band_bottom_percent": {"Ir 5d": 63, "F 2p": 28, "Ag 4d": 6, "the rest": 2}, "shares_of_the_highest_filled_state_percent": {"Ir 5d": 64, "F 2p": 32, "Ag 4d": 3, "the rest": 1}, "shares_of_the_lowest_empty_state_percent": {"Ir 5d": 69, "F 2p": 28, "Ag 4d": 1, "the rest": 2}}, "structure": {"cell": {"a": 8.823, "b": 9.893, "c": 6.282, "beta": 126.71}, "sites": [["Ag", "4e", 0, 0.1277, 0.25], ["Ir", "4c", 0.25, 0.25, 0], ["F", "4e", 0, 0.6595, 0.25], ["F", "8f", 0.1422, 0.084, 0.0154], ["F", "8f", 0.25, 0.3068, 0.2933]], "relaxed_in": "r²SCAN", "starting_structure": "a guess, made by putting other elements into another crystal's structure, and relaxing or resizing it with learned potentials"}, "ground_state": {"method": "r²SCAN", "program": "our DFT code", "energy_above_hull_meV_per_atom": 0, "magnetic_order": "antiferromagnetic", "kind_of_order_is_decided_in_this_method": false}, "notes_on_the_results": {"notes": ["The remaining notes are on the crystal's structure and ground state.", "The magnetic order is undecided, since the lowest states are too close to rank with confidence.", "Without a U, the gap in r²SCAN of a compound with moments on an open d shell can be several times too narrow."]}, "run_times": {"this_property": ["Our DFT code, r²SCAN single point with density of states (28 atoms, 60 k-points, 432-point k-mesh for the density of states, spin-polarised): 2.5 min on 16 vCPUs (AMD EPYC)."]}}